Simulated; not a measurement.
{"material": "P-6m2 InSe(0001) on I4₁/amd ScVO₄(100)", "family": "junctions of semiconductors and insulators", "design": {"substrate": "ScVO4", "film": "InSe P-6m2", "fit": 1}, "method": "One abrupt interface between two stoichiometric slabs in vacuum, at 0 K, with the film strained to the substrate. Indices are on the axes of each space group's standard setting. Each crystal was relaxed beforehand in r²SCAN+rVV10 in VASP. The learned potential PET-MAD ranked its faces and endings, and with D3 chose the arrangement, and but for magnetic metals and some other magnets set the film's thinning and inner displacements and each slab's far face, which DFT holds as they are. r²SCAN+rVV10 in our DFT code (PAW, 480 eV, dipole correction) relaxed up to 6 Å on each side of the interface, and the same atoms of each slab alone, for up to three pairs of endings. The values are those of the pair with the highest work of separation less the cost of its two cuts, which is the potential's less what the bare slabs gain in DFT. Band edges are those of the unstrained bulk crystals in HSE06, plus any spin–orbit shift from r²SCAN in VASP, lined up by the atoms' potentials in each slab's middle, and followed to the interface along any field there.", "check_against_measurements": {"summary": "The valence offsets were compared with published measurements on 103 pairs, whatever face was measured, and the conduction offsets on 40, many of them derived from measured gaps. They were 0.91 and 0.93 eV off (root mean square). Half of the valence offsets were within 0.38 eV, but 19 missed by over 1 eV, and the worst by 3.9 eV. Sorted afterwards, those with a face that is said to be made neutral by a partly filled plane, or with a warning of a field, did no better than predicting no change, and those with a gap of over 6 eV were about 1.2 eV off. The work and the dipole are unchecked. About a fifth of the library was added after this comparison: most of its magnets, ordered alloys and semimetals, every crystal of over 24 atoms, and those with Pr, Nd or a noble gas.", "properties": {"valence offset": {"bar": "missed, with a mean error in a change of 0.92 eV, against a bar of 0.35 and 1.76 for predicting no change", "least_change_taken_as_resolved": "0.95 eV"}, "conduction offset": {"bar": "missed, with a mean error in a change of 0.70 eV, against a bar of 0.35 and 1.42 for predicting no change", "least_change_taken_as_resolved": "0.95 eV"}}}, "warnings": ["Nothing tests how far the two crystals would react in time, or whether this interface could be grown. Other faces, endings or oxygen contents can give very different values."], "substrate": {"formula": "ScVO4", "space_group": "I4_1/amd", "lattice_lengths_A": [6.775, 6.775, 6.118], "face": "(100)", "cells_in_the_ending": 1, "outer_planes_before_relaxing": "O₂, Sc₂V₂O₄ at 1.3 Å, O₂ at 2.6 Å", "on_the_relaxed_bare_face": "each element's outermost atom lies at a depth of 0.0 Å for O, 1.1 Å for V and 1.4 Å for Sc", "hse06_gap_eV": 4.14, "r2scan_rvv10_gap_without_spin_orbit_coupling_eV": 2.99, "spin_orbit_coupling_included": false, "bare_ionisation_energy_eV": 8.91, "bare_electron_affinity_eV": 4.78}, "film": {"formula": "InSe", "space_group": "P-6m2", "lattice_lengths_A": [4.026, 4.026, 16.891], "face": "(0001)", "cells_in_the_ending": 1, "outer_planes_before_relaxing": "Se, In at 1.3 Å", "on_the_relaxed_bare_face": "each element's outermost atom lies at a depth of 0.0 Å for Se and 1.3 Å for In", "note": "The lattice lengths are the unstrained crystal's, and the bare levels the strained film's.", "hse06_gap_eV": 1.1, "r2scan_rvv10_gap_without_spin_orbit_coupling_eV": 0.79, "spin_orbit_coupling_included": true, "bare_ionisation_energy_eV": 5.64, "bare_electron_affinity_eV": 4.54}, "fit": "6 cells of InSe(0001) on 2 of ScVO₄(100), with [10-10] along [010], in 82.9 Å² and 240 atoms; the film is strained by +1.3% and −2.8% in the plane and +0.7% along its normal", "values": {"valence_offset_eV": 3.35, "conduction_offset_eV": 0.31, "work_of_separation_J_per_m2": 0.25, "shortest_distance_across_A": 3.17, "interface_dipole_eV": 0.08, "alignment": "staggered (type II), with the lower conduction edge in ScVO₄ and the higher valence edge in InSe"}, "standard_errors": {}, "definitions": {"valence_offset_eV": "The film's valence edge less the substrate's.", "conduction_offset_eV": "The film's conduction edge less the substrate's.", "work_of_separation_J_per_m2": "The energy to part the interface into two relaxed slabs, with the film still strained.", "shortest_distance_across_A": "The shortest distance between an atom of the substrate and one of the film.", "interface_dipole_eV": "How far joining raises the film's levels against the substrate's, from where a common vacuum level puts them."}, "search": ["the learned potential PET-MAD, with D3's dispersion, relaxed 32 placings, and has a work of separation of 0.28 J/m² for this one", "ScVO₄ ends, before relaxing and in one cell of its face, in O₂, Sc₂V₂O₄ at 1.3 Å, O₂ at 2.6 Å", "InSe ends, before relaxing and in one cell of its face, in Se, In at 1.3 Å"], "other_endings": [], "bonding": "shortest distance across 3.17 Å (Se–O, the film's atom first); contacts within 1.17 times their covalent radii and 0.7 Å of both atoms' shortest: none", "structure": {"cell_A": [[0.0, 6.775, 0.0], [-12.235, 0.0, 0.0], [0.0, 0.0, 67.2]], "symbols": "O O Sc Sc V V O O O O O O O O Sc Sc V V O O O O O O O O Sc Sc V V O O O O O O O O Sc Sc V V O O O O O O O O Sc Sc V V O O O O O O O O Sc Sc V V O O O O O O O O Sc Sc V V O O O O O O O O Sc Sc V V O O O O O O O O Sc Sc V V O O O O O O O O Sc Sc V V O O O O O O O O Sc Sc V V O O O O O O O O Sc Sc V V O O O O O O Se In In Se Se In In Se Se In In Se Se In In Se Se In In Se Se In In Se Se In In Se Se In In Se Se In In Se Se In In Se Se In In Se Se In In Se Se In In Se Se In In Se Se In In Se Se In In Se Se In In Se Se In In Se Se In In Se Se In In Se Se In In Se Se In In Se Se In In Se Se In In Se", "substrate_atoms": 144, "positions_from_the_learned_potential_A": [[-1.22, 3.38, 7.23], [-0.3, 6.77, 7.23], [-4.65, 6.77, 8.55], [-2.99, 3.38, 8.55], [-6.14, 3.39, 8.38], [-1.5, 6.77, 8.38], [-5.0, 2.09, 8.33], [-2.65, 1.29, 8.33], [-4.99, 4.68, 8.32], [-2.64, 5.48, 8.33], [-0.45, 6.77, 9.76], [-1.07, 3.39, 9.76], [-4.16, 6.77, 10.55], [-3.48, 3.39, 10.55], [-1.51, 3.39, 11.82], [-6.13, 6.77, 11.82], [-3.06, 6.77, 11.85], [-4.59, 3.39, 11.85], [-1.97, 5.47, 11.85], [-5.68, 4.69, 11.85], [-1.97, 1.31, 11.85], [-5.67, 2.08, 11.85], [-3.5, 3.39, 13.15], [-4.15, 0.0, 13.15], [-1.09, 3.39, 13.92], [-0.44, 0.0, 13.92], [-4.59, 0.0, 15.22], [-3.06, 3.39, 15.22], [-6.12, 3.39, 15.22], [-1.53, 0.0, 15.22], [-5.02, 2.08, 15.22], [-2.62, 1.31, 15.22], [-5.02, 4.7, 15.22], [-2.62, 5.47, 15.22], [-0.44, 0.0, 16.53], [-1.09, 3.39, 16.53], [-4.15, 0.0, 17.3], [-3.5, 3.39, 17.3], [-1.53, 3.39, 18.61], [-6.12, 0.0, 18.61], [-3.06, 0.0, 18.61], [-4.59, 3.39, 18.61], [-1.97, 5.47, 18.61], [-5.68, 4.7, 18.61], [-1.97, 1.31, 18.61], [-5.68, 2.08, 18.61], [-3.5, 3.39, 19.92], [-4.15, 0.0, 19.92], [-1.09, 3.39, 20.69], [-0.44, 0.0, 20.69], [-4.55, 0.04, 21.99], [-3.09, 3.43, 21.99], [-6.14, 3.41, 22.0], [-1.51, 0.02, 22.0], [-4.99, 2.14, 21.99], [-2.55, 1.36, 22.0], [-5.1, 4.75, 22.0], [-2.65, 5.53, 21.98], [-0.37, 6.69, 23.29], [-1.16, 3.48, 23.28], [-4.03, 0.3, 24.08], [-3.63, 3.71, 24.08], [-1.8, 3.76, 25.24], [-5.85, 0.37, 25.25], [-2.98, 0.37, 25.47], [-4.66, 3.76, 25.48], [-1.79, 5.85, 25.58], [-5.57, 5.16, 25.56], [-2.07, 1.77, 25.51], [-5.86, 2.46, 25.57], [-3.46, 3.79, 26.62], [-4.19, 0.43, 26.62], [-7.34, 3.38, 7.23], [-6.42, 6.77, 7.23], [-10.77, 6.77, 8.55], [-9.11, 3.38, 8.55], [-0.02, 3.39, 8.38], [-7.62, 6.77, 8.38], [-11.11, 2.09, 8.33], [-8.76, 1.29, 8.33], [-11.11, 4.68, 8.32], [-8.76, 5.48, 8.33], [-6.57, 6.77, 9.76], [-7.19, 3.39, 9.76], [-10.28, 6.77, 10.55], [-9.6, 3.39, 10.55], [-7.62, 3.39, 11.82], [-0.02, 6.77, 11.82], [-9.18, 6.77, 11.85], [-10.7, 3.39, 11.85], [-8.09, 5.47, 11.85], [-11.79, 4.69, 11.85], [-8.09, 1.31, 11.85], [-11.79, 2.08, 11.85], [-9.61, 3.39, 13.15], [-10.27, 0.0, 13.15], [-7.21, 3.39, 13.92], [-6.55, 0.0, 13.92], [-10.71, 0.0, 15.22], [-9.18, 3.39, 15.22], [0.0, 3.39, 15.22], [-7.65, 0.0, 15.22], [-11.14, 2.08, 15.22], [-8.74, 1.31, 15.22], [-11.14, 4.7, 15.22], [-8.74, 5.47, 15.22], [-6.55, 0.0, 16.53], [-7.21, 3.39, 16.53], [-10.27, 0.0, 17.3], [-9.61, 3.39, 17.3], [-7.65, 3.39, 18.61], [0.0, 0.0, 18.61], [-9.18, 0.0, 18.61], [-10.71, 3.39, 18.61], [-8.08, 5.47, 18.61], [-11.8, 4.7, 18.61], [-8.08, 1.31, 18.61], [-11.8, 2.08, 18.61], [-9.61, 3.39, 19.92], [-10.27, 0.0, 19.92], [-7.21, 3.39, 20.69], [-6.55, 0.0, 20.69], [-10.67, 6.74, 21.99], [-9.21, 3.35, 21.99], [-0.02, 3.37, 22.0], [-7.63, 6.76, 22.0], [-11.22, 2.03, 22.0], [-8.77, 1.25, 21.98], [-11.11, 4.64, 21.98], [-8.67, 5.42, 22.0], [-6.49, 0.08, 23.29], [-7.28, 3.31, 23.28], [-10.14, 6.47, 24.08], [-9.74, 3.07, 24.08], [-7.92, 3.02, 25.25], [-11.97, 6.41, 25.25], [-9.1, 6.41, 25.47], [-10.78, 3.02, 25.48], [-8.18, 5.02, 25.53], [-11.97, 4.32, 25.57], [-7.91, 0.93, 25.58], [-11.69, 1.63, 25.55], [-9.58, 2.99, 26.63], [-10.3, 6.36, 26.62], [-2.77, 3.97, 59.97], [-2.77, 6.27, 58.69], [-2.77, 6.26, 55.89], [-2.77, 3.97, 54.61], [-4.81, 5.08, 51.46], [-2.77, 3.99, 50.18], [-2.77, 3.99, 47.39], [-4.81, 5.08, 46.11], [-2.77, 3.97, 42.96], [-2.77, 6.26, 41.68], [-2.77, 6.26, 38.89], [-2.77, 3.97, 37.6], [-4.81, 5.08, 34.46], [-2.77, 3.99, 33.16], [-2.76, 4.01, 30.36], [-4.82, 5.09, 29.14], [-6.84, 3.97, 59.97], [-6.84, 6.27, 58.69], [-6.85, 6.26, 55.89], [-6.85, 3.97, 54.61], [-8.89, 5.08, 51.46], [-6.85, 3.99, 50.18], [-6.85, 3.99, 47.39], [-8.89, 5.08, 46.11], [-6.85, 3.97, 42.96], [-6.85, 6.26, 41.68], [-6.85, 6.26, 38.89], [-6.85, 3.97, 37.6], [-8.89, 5.08, 34.46], [-6.85, 3.98, 33.18], [-6.84, 3.99, 30.4], [-8.86, 5.07, 29.13], [-4.8, 0.59, 59.97], [-4.8, 2.88, 58.69], [-4.81, 2.88, 55.89], [-4.81, 0.58, 54.61], [-6.85, 1.69, 51.46], [-4.81, 0.6, 50.18], [-4.81, 0.6, 47.39], [-6.85, 1.7, 46.11], [-4.81, 0.58, 42.96], [-4.81, 2.88, 41.68], [-4.81, 2.88, 38.89], [-4.81, 0.58, 37.6], [-6.85, 1.69, 34.46], [-4.81, 0.61, 33.16], [-4.81, 0.62, 30.36], [-6.85, 1.71, 29.08], [-10.92, 3.97, 59.97], [-10.92, 6.27, 58.69], [-10.93, 6.26, 55.89], [-10.93, 3.97, 54.61], [-0.73, 5.08, 51.46], [-10.93, 3.99, 50.18], [-10.93, 3.99, 47.39], [-0.73, 5.08, 46.11], [-10.93, 3.97, 42.96], [-10.93, 6.26, 41.68], [-10.93, 6.26, 38.89], [-10.93, 3.97, 37.6], [-0.73, 5.08, 34.46], [-10.93, 3.99, 33.16], [-10.92, 3.99, 30.36], [-0.72, 5.09, 29.08], [-8.88, 0.59, 59.97], [-8.88, 2.88, 58.69], [-8.89, 2.88, 55.89], [-8.89, 0.58, 54.61], [-10.93, 1.69, 51.46], [-8.89, 0.6, 50.18], [-8.89, 0.6, 47.39], [-10.93, 1.7, 46.11], [-8.89, 0.58, 42.96], [-8.89, 2.88, 41.68], [-8.89, 2.88, 38.89], [-8.89, 0.58, 37.6], [-10.93, 1.69, 34.46], [-8.88, 0.6, 33.16], [-8.88, 0.6, 30.36], [-10.94, 1.68, 29.14], [-0.73, 0.59, 59.97], [-0.73, 2.88, 58.69], [-0.73, 2.88, 55.89], [-0.73, 0.58, 54.61], [-2.77, 1.69, 51.46], [-0.73, 0.6, 50.18], [-0.73, 0.6, 47.39], [-2.77, 1.7, 46.11], [-0.73, 0.58, 42.96], [-0.73, 2.88, 41.68], [-0.73, 2.88, 38.89], [-0.73, 0.58, 37.6], [-2.77, 1.69, 34.46], [-0.73, 0.6, 33.18], [-0.73, 0.6, 30.4], [-2.75, 1.7, 29.14]], "relaxed_positions_A": [[-1.22, 3.38, 7.23], [-0.3, 6.77, 7.23], [-4.65, 6.77, 8.55], [-2.99, 3.38, 8.55], [-6.14, 3.39, 8.38], [-1.5, 6.77, 8.38], [-5.0, 2.09, 8.33], [-2.65, 1.29, 8.33], [-4.99, 4.68, 8.32], [-2.64, 5.48, 8.33], [-0.45, 6.77, 9.76], [-1.07, 3.39, 9.76], [-4.16, 6.77, 10.55], [-3.48, 3.39, 10.55], [-1.51, 3.39, 11.82], [-6.13, 6.77, 11.82], [-3.06, 6.77, 11.85], [-4.59, 3.39, 11.85], [-1.97, 5.47, 11.85], [-5.68, 4.69, 11.85], [-1.97, 1.31, 11.85], [-5.67, 2.08, 11.85], [-3.5, 3.39, 13.15], [-4.15, 0.0, 13.15], [-1.09, 3.39, 13.92], [-0.44, 0.0, 13.92], [-4.59, 0.0, 15.22], [-3.06, 3.39, 15.22], [-6.12, 3.39, 15.22], [-1.53, 0.0, 15.22], [-5.02, 2.08, 15.22], [-2.62, 1.31, 15.22], [-5.02, 4.7, 15.22], [-2.62, 5.47, 15.22], [-0.44, 0.0, 16.53], [-1.09, 3.39, 16.53], [-4.15, 0.0, 17.3], [-3.5, 3.39, 17.3], [-1.53, 3.39, 18.61], [-6.12, 0.0, 18.61], [-3.06, 0.0, 18.61], [-4.59, 3.39, 18.61], [-1.97, 5.47, 18.61], [-5.68, 4.7, 18.61], [-1.97, 1.31, 18.61], [-5.68, 2.08, 18.61], [-3.5, 3.39, 19.92], [-4.15, 0.0, 19.92], [-1.09, 3.39, 20.69], [-0.44, 0.0, 20.69], [-4.56, 0.04, 22.01], [-3.08, 3.43, 22.01], [-6.14, 3.4, 22.0], [-1.51, 0.02, 22.0], [-4.99, 2.14, 21.98], [-2.54, 1.36, 22.0], [-5.1, 4.75, 22.0], [-2.66, 5.53, 21.98], [-0.37, 6.69, 23.28], [-1.16, 3.47, 23.28], [-4.04, 0.3, 24.06], [-3.61, 3.7, 24.07], [-1.78, 3.75, 25.27], [-5.86, 0.36, 25.27], [-2.99, 0.36, 25.45], [-4.65, 3.75, 25.46], [-1.8, 5.84, 25.55], [-5.57, 5.13, 25.51], [-2.07, 1.74, 25.48], [-5.85, 2.45, 25.54], [-3.45, 3.78, 26.61], [-4.19, 0.42, 26.61], [-7.34, 3.38, 7.23], [-6.42, 6.77, 7.23], [-10.77, 6.77, 8.55], [-9.11, 3.38, 8.55], [-0.02, 3.39, 8.38], [-7.62, 6.77, 8.38], [-11.11, 2.09, 8.33], [-8.76, 1.29, 8.33], [-11.11, 4.68, 8.32], [-8.76, 5.48, 8.33], [-6.57, 6.77, 9.76], [-7.19, 3.39, 9.76], [-10.28, 6.77, 10.55], [-9.6, 3.39, 10.55], [-7.62, 3.39, 11.82], [-0.02, 6.77, 11.82], [-9.18, 6.77, 11.85], [-10.7, 3.39, 11.85], [-8.09, 5.47, 11.85], [-11.79, 4.69, 11.85], [-8.09, 1.31, 11.85], [-11.79, 2.08, 11.85], [-9.61, 3.39, 13.15], [-10.27, 0.0, 13.15], [-7.21, 3.39, 13.92], [-6.55, 0.0, 13.92], [-10.71, 0.0, 15.22], [-9.18, 3.39, 15.22], [0.0, 3.39, 15.22], [-7.65, 0.0, 15.22], [-11.14, 2.08, 15.22], [-8.74, 1.31, 15.22], [-11.14, 4.7, 15.22], [-8.74, 5.47, 15.22], [-6.55, 0.0, 16.53], [-7.21, 3.39, 16.53], [-10.27, 0.0, 17.3], [-9.61, 3.39, 17.3], [-7.65, 3.39, 18.61], [0.0, 0.0, 18.61], [-9.18, 0.0, 18.61], [-10.71, 3.39, 18.61], [-8.08, 5.47, 18.61], [-11.8, 4.7, 18.61], [-8.08, 1.31, 18.61], [-11.8, 2.08, 18.61], [-9.61, 3.39, 19.92], [-10.27, 0.0, 19.92], [-7.21, 3.39, 20.69], [-6.55, 0.0, 20.69], [-10.68, 6.73, 22.01], [-9.2, 3.34, 22.01], [-0.02, 3.37, 22.0], [-7.63, 6.76, 22.0], [-11.22, 2.02, 22.0], [-8.77, 1.25, 21.98], [-11.11, 4.64, 21.98], [-8.66, 5.41, 22.0], [-6.49, 0.08, 23.28], [-7.28, 3.31, 23.28], [-10.16, 6.48, 24.06], [-9.72, 3.08, 24.07], [-7.9, 3.03, 25.27], [-11.98, 6.42, 25.27], [-9.11, 6.42, 25.45], [-10.77, 3.03, 25.46], [-8.18, 5.04, 25.48], [-11.97, 4.32, 25.54], [-7.92, 0.94, 25.55], [-11.69, 1.64, 25.51], [-9.57, 2.99, 26.61], [-10.31, 6.36, 26.61], [-2.76, 3.98, 59.98], [-2.76, 6.27, 58.7], [-2.77, 6.27, 55.9], [-2.77, 3.98, 54.62], [-4.81, 5.09, 51.47], [-2.77, 3.99, 50.19], [-2.77, 4.0, 47.4], [-4.81, 5.09, 46.12], [-2.77, 3.97, 42.97], [-2.77, 6.27, 41.69], [-2.77, 6.27, 38.9], [-2.77, 3.98, 37.61], [-4.81, 5.09, 34.47], [-2.77, 4.0, 33.18], [-2.77, 4.0, 30.39], [-4.83, 5.09, 29.15], [-6.84, 3.98, 59.98], [-6.84, 6.27, 58.7], [-6.85, 6.27, 55.9], [-6.85, 3.98, 54.62], [-8.89, 5.09, 51.47], [-6.85, 3.99, 50.19], [-6.85, 4.0, 47.4], [-8.89, 5.09, 46.12], [-6.85, 3.97, 42.97], [-6.85, 6.27, 41.69], [-6.85, 6.27, 38.9], [-6.85, 3.98, 37.61], [-8.89, 5.09, 34.47], [-6.85, 3.99, 33.2], [-6.84, 3.98, 30.43], [-8.86, 5.07, 29.14], [-4.8, 0.59, 59.98], [-4.8, 2.89, 58.7], [-4.81, 2.88, 55.9], [-4.81, 0.59, 54.62], [-6.85, 1.7, 51.47], [-4.81, 0.61, 50.19], [-4.81, 0.61, 47.4], [-6.85, 1.7, 46.12], [-4.81, 0.59, 42.97], [-4.81, 2.88, 41.69], [-4.81, 2.88, 38.9], [-4.81, 0.59, 37.61], [-6.85, 1.7, 34.47], [-4.81, 0.61, 33.18], [-4.81, 0.62, 30.39], [-6.85, 1.71, 29.09], [-10.92, 3.98, 59.98], [-10.92, 6.27, 58.7], [-10.93, 6.27, 55.9], [-10.93, 3.98, 54.62], [-0.73, 5.09, 51.47], [-10.93, 3.99, 50.19], [-10.93, 4.0, 47.4], [-0.73, 5.09, 46.12], [-10.93, 3.97, 42.97], [-10.93, 6.27, 41.69], [-10.93, 6.27, 38.9], [-10.93, 3.98, 37.61], [-0.73, 5.09, 34.47], [-10.93, 4.0, 33.18], [-10.93, 3.99, 30.38], [-0.73, 5.09, 29.09], [-8.88, 0.59, 59.98], [-8.88, 2.89, 58.7], [-8.89, 2.88, 55.9], [-8.89, 0.59, 54.62], [-10.93, 1.7, 51.47], [-8.89, 0.61, 50.19], [-8.89, 0.61, 47.4], [-10.93, 1.7, 46.12], [-8.89, 0.59, 42.97], [-8.89, 2.88, 41.69], [-8.89, 2.88, 38.9], [-8.89, 0.59, 37.61], [-10.93, 1.7, 34.47], [-8.88, 0.61, 33.18], [-8.88, 0.6, 30.39], [-10.95, 1.68, 29.14], [-0.72, 0.59, 59.98], [-0.72, 2.89, 58.7], [-0.73, 2.88, 55.9], [-0.73, 0.59, 54.62], [-2.77, 1.7, 51.47], [-0.73, 0.61, 50.19], [-0.73, 0.61, 47.4], [-2.77, 1.7, 46.12], [-0.73, 0.59, 42.97], [-0.73, 2.88, 41.69], [-0.73, 2.88, 38.9], [-0.73, 0.59, 37.61], [-2.77, 1.7, 34.47], [-0.73, 0.6, 33.2], [-0.73, 0.6, 30.43], [-2.74, 1.7, 29.14]], "largest_force_eV_per_A": 0.046}, "run_times": ["structure search with the learned potential PET-MAD and D3 (240 atoms): 733 s on 16 vCPUs (AMD EPYC).", "r²SCAN+rVV10 potentials and edges of a bulk crystal in our DFT code, 2 runs (8 to 12 atoms): 7 s each on 16 vCPUs (AMD EPYC).", "HSE06 band edges of a bulk crystal in our DFT code, 2 runs (8 to 12 atoms): 10 s each on 16 vCPUs (AMD EPYC).", "r²SCAN+rVV10 relaxation of a slab in our DFT code (240 atoms): 647 s on 60 vCPUs (AMD EPYC).", "r²SCAN+rVV10 single point of a slab in our DFT code (240 atoms): 238 s on 60 vCPUs (AMD EPYC).", "r²SCAN+rVV10 relaxation of a slab in our DFT code, 2 runs (96 to 144 atoms): 89 to 161 s each on 16 vCPUs (AMD EPYC).", "r²SCAN+rVV10 single point of a slab in our DFT code, 2 runs (96 to 144 atoms): 99 to 133 s each on 16 vCPUs (AMD EPYC)."]}